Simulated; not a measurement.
{"series": "Wet etching by HF with H₃PO₄, with 3 further water molecules: Si(OH)₃ bound to N", "what_changes": "the group that leaves", "about": "These values are gathered from the members' own records, and the series may have further members that aren't given here. A pair of members is compared in the methods that have both. The methods disagree on it if two put it in opposite orders, each by more than any stated margin, and it's otherwise too close to tell if one is within that margin. Signs are counted likewise. A percentage is null where the mean size is within the margin. Agreement between methods doesn't show that they're right.", "quantities": [{"quantity": "the free-energy barrier at 25 °C, in kJ/mol, as the largest rise from the separate reactants, their complex or an intermediate", "methods_and_checks": ["Each cluster is a free molecule, whose name gives the bond that breaks after a dash, or as atoms 1 and 2 of its SMILES, and one step's rate isn't a film's etch rate. The functionals' values are def2-TZVPD single points by PySCF 2.15.1, in SMD water unless another continuum is named, on B3LYP-D4's structures, which a learned potential proposed, and with B3LYP-D4's vibrations. Any CCSD(T) is Psi4 1.11's DLPNO, with MP2's correction to the basis limit and ωB97M-V's solvation. The separate reactants are the cluster alone, and the etchant with its waters, each at 1 mol/L but for water, which is pure. Every method's barrier is along the path whose top is the lowest found by ωB97M-V, though it may start from a minimum beside that path, and every method's highest free energy is on that same path, which needn't be the lowest by the other methods. These calculations missed their check against measurements. ωB97M-V's barriers are 13 kJ/mol (17%) off on average for molecules in water, and order 49 of 53 clearly different pairs rightly, but its differences are about as far off as the measured ones are large. Against films' etch rates it's 27 kJ/mol (30%) off for Si, Ge and their compounds, and 44 (54%) too low for metals' oxides. It orders only 24 of 35 clear pairs of films rightly, and wrongly makes nitride faster than silica in dilute HF, and Ge slower than Si in H₂O₂.", "The etchant's parts start together, and the cost of bringing them together from a dilute bath is left out."], "members": [{"member": "Si(OH)₃–NH₂", "note": "Associative. Its zero leaves out the coming together of HF and H₃PO₄ from a dilute bath, whose free energy is +3 kJ/mol by ωB97M-V at 1 mol/L, from three waters round each.", "ωB97M-V": 24.6, "PBE0-D3(BJ)": 26.8, "r²SCAN-D4": 26.5, "LC-ωPBE-D3(BJ)": 31.6, "ωB97M-V in C-PCM": 21.0}, {"member": "Si(OH)₃–NHSiH₃", "note": "Associative. Its zero leaves out the coming together of HF and H₃PO₄ from a dilute bath, whose free energy is +3 kJ/mol by ωB97M-V at 1 mol/L, from three waters round each.", "ωB97M-V": 42.1, "PBE0-D3(BJ)": 43.1, "r²SCAN-D4": 34.6, "LC-ωPBE-D3(BJ)": 44.4, "ωB97M-V in C-PCM": 49.1}, {"member": "Si(OH)₃–N(SiH₃)₂", "note": "Associative. Its zero leaves out the coming together of HF and H₃PO₄ from a dilute bath, whose free energy is +3 kJ/mol by ωB97M-V at 1 mol/L, from three waters round each.", "ωB97M-V": 58.1, "PBE0-D3(BJ)": 57.2, "r²SCAN-D4": 51.1, "LC-ωPBE-D3(BJ)": 59.3, "ωB97M-V in C-PCM": 62.8}, {"member": "Si(OH)₃–NHSi(OH)₃", "note": "Associative. Its zero leaves out the coming together of HF and H₃PO₄ from a dilute bath, whose free energy is +3 kJ/mol by ωB97M-V at 1 mol/L, from three waters round each. Its record lists a doubt.", "ωB97M-V": 27.6, "PBE0-D3(BJ)": 24.9, "r²SCAN-D4": 12.8, "LC-ωPBE-D3(BJ)": 28.5, "ωB97M-V in C-PCM": 38.6}], "agreement": {"margin": 4.0, "all methods": {"on_each_member's_sign": {"agree": 4, "disagree": 0}, "on_each_pair's_order": {"agree": 5, "disagree": 1}}, "PBE0-D3(BJ) against ωB97M-V": {"on_each_member's_sign": {"agree": 4, "disagree": 0}, "on_each_pair's_order": {"agree": 5, "disagree": 0, "too_close_to_tell": 1}, "mean_difference": -0.1, "mean_absolute_difference_as_percent_of_the_mean_size": 4.5, "mean_absolute_difference_in_changes_between_members_as_percent_of_their_mean_size": 14.4}, "r²SCAN-D4 against ωB97M-V": {"on_each_member's_sign": {"agree": 4, "disagree": 0}, "on_each_pair's_order": {"agree": 5, "disagree": 0, "too_close_to_tell": 1}, "mean_difference": -6.85, "mean_absolute_difference_as_percent_of_the_mean_size": 20.5, "mean_absolute_difference_in_changes_between_members_as_percent_of_their_mean_size": 44.0}, "LC-ωPBE-D3(BJ) against ωB97M-V": {"on_each_member's_sign": {"agree": 4, "disagree": 0}, "on_each_pair's_order": {"agree": 5, "disagree": 0, "too_close_to_tell": 1}, "mean_difference": 2.85, "mean_absolute_difference_as_percent_of_the_mean_size": 7.5, "mean_absolute_difference_in_changes_between_members_as_percent_of_their_mean_size": 16.9}, "ωB97M-V in C-PCM against ωB97M-V": {"on_each_member's_sign": {"agree": 4, "disagree": 0}, "on_each_pair's_order": {"agree": 5, "disagree": 0, "too_close_to_tell": 1}, "mean_difference": 4.77, "mean_absolute_difference_as_percent_of_the_mean_size": 17.3, "mean_absolute_difference_in_changes_between_members_as_percent_of_their_mean_size": 40.1}}}, {"quantity": "the path's highest free energy above the separate reactants at 25 °C, in kJ/mol", "methods_and_checks": ["Each cluster is a free molecule, whose name gives the bond that breaks after a dash, or as atoms 1 and 2 of its SMILES, and one step's rate isn't a film's etch rate. The functionals' values are def2-TZVPD single points by PySCF 2.15.1, in SMD water unless another continuum is named, on B3LYP-D4's structures, which a learned potential proposed, and with B3LYP-D4's vibrations. Any CCSD(T) is Psi4 1.11's DLPNO, with MP2's correction to the basis limit and ωB97M-V's solvation. The separate reactants are the cluster alone, and the etchant with its waters, each at 1 mol/L but for water, which is pure. Every method's barrier is along the path whose top is the lowest found by ωB97M-V, though it may start from a minimum beside that path, and every method's highest free energy is on that same path, which needn't be the lowest by the other methods. These calculations missed their check against measurements. ωB97M-V's barriers are 13 kJ/mol (17%) off on average for molecules in water, and order 49 of 53 clearly different pairs rightly, but its differences are about as far off as the measured ones are large. Against films' etch rates it's 27 kJ/mol (30%) off for Si, Ge and their compounds, and 44 (54%) too low for metals' oxides. It orders only 24 of 35 clear pairs of films rightly, and wrongly makes nitride faster than silica in dilute HF, and Ge slower than Si in H₂O₂.", "The etchant's parts start together, and the cost of bringing them together from a dilute bath is left out."], "members": [{"member": "Si(OH)₃–NH₂", "ωB97M-V": 1.6, "PBE0-D3(BJ)": 1.3, "r²SCAN-D4": -10.8, "LC-ωPBE-D3(BJ)": 3.9, "ωB97M-V in C-PCM": 6.2}, {"member": "Si(OH)₃–NHSiH₃", "ωB97M-V": 42.1, "PBE0-D3(BJ)": 43.1, "r²SCAN-D4": 34.6, "LC-ωPBE-D3(BJ)": 44.4, "ωB97M-V in C-PCM": 49.1}, {"member": "Si(OH)₃–N(SiH₃)₂", "ωB97M-V": 58.1, "PBE0-D3(BJ)": 57.2, "r²SCAN-D4": 51.1, "LC-ωPBE-D3(BJ)": 59.3, "ωB97M-V in C-PCM": 62.8}, {"member": "Si(OH)₃–NHSi(OH)₃", "ωB97M-V": 27.6, "PBE0-D3(BJ)": 24.9, "r²SCAN-D4": 12.8, "LC-ωPBE-D3(BJ)": 28.5, "ωB97M-V in C-PCM": 38.6}], "agreement": {"margin": 4.0, "all methods": {"on_each_member's_sign": {"agree": 3, "disagree": 1}, "on_each_pair's_order": {"agree": 6, "disagree": 0}}, "PBE0-D3(BJ) against ωB97M-V": {"on_each_member's_sign": {"agree": 3, "disagree": 0, "too_close_to_tell": 1}, "on_each_pair's_order": {"agree": 6, "disagree": 0}, "mean_difference": -0.725, "mean_absolute_difference_as_percent_of_the_mean_size": 3.8, "mean_absolute_difference_in_changes_between_members_as_percent_of_their_mean_size": 6.4}, "r²SCAN-D4 against ωB97M-V": {"on_each_member's_sign": {"agree": 3, "disagree": 0, "too_close_to_tell": 1}, "on_each_pair's_order": {"agree": 6, "disagree": 0}, "mean_difference": -10.4, "mean_absolute_difference_as_percent_of_the_mean_size": 32.2, "mean_absolute_difference_in_changes_between_members_as_percent_of_their_mean_size": 15.4}, "LC-ωPBE-D3(BJ) against ωB97M-V": {"on_each_member's_sign": {"agree": 3, "disagree": 0, "too_close_to_tell": 1}, "on_each_pair's_order": {"agree": 6, "disagree": 0}, "mean_difference": 1.67, "mean_absolute_difference_as_percent_of_the_mean_size": 5.2, "mean_absolute_difference_in_changes_between_members_as_percent_of_their_mean_size": 2.9}, "ωB97M-V in C-PCM against ωB97M-V": {"on_each_member's_sign": {"agree": 3, "disagree": 0, "too_close_to_tell": 1}, "on_each_pair's_order": {"agree": 6, "disagree": 0}, "mean_difference": 6.82, "mean_absolute_difference_as_percent_of_the_mean_size": 21.1, "mean_absolute_difference_in_changes_between_members_as_percent_of_their_mean_size": 11.7}}}]}